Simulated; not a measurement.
{"material": "P-3m1 CaMg₂N₂(0001) on F-43m CdTe(111)B", "family": "junctions of semiconductors and insulators", "design": {"substrate": "CdTe", "film": "CaMg2N2", "fit": 1}, "method": "One abrupt interface between two stoichiometric slabs in vacuum, at 0 K, with the film strained to the substrate. Indices are on the axes of each space group's standard setting. Each crystal was relaxed beforehand in r²SCAN+rVV10 in VASP. The learned potential PET-MAD ranked its faces and endings, and with D3 chose the arrangement, and but for magnetic metals and some other magnets set the film's thinning and inner displacements and each slab's far face, which DFT holds as they are. r²SCAN+rVV10 in our DFT code (PAW, 480 eV, dipole correction) relaxed up to 6 Å on each side of the interface, and the same atoms of each slab alone, for up to three pairs of endings. The values are those of the pair with the highest work of separation less the cost of its two cuts, which is the potential's less what the bare slabs gain in DFT. Band edges are those of the unstrained bulk crystals in HSE06, plus any spin–orbit shift from r²SCAN in VASP, lined up by the atoms' potentials in each slab's middle, and followed to the interface along any field there.", "check_against_measurements": {"summary": "The valence offsets were compared with published measurements on 103 pairs, whatever face was measured, and the conduction offsets on 40, many of them derived from measured gaps. They were 0.91 and 0.93 eV off (root mean square). Half of the valence offsets were within 0.38 eV, but 19 missed by over 1 eV, and the worst by 3.9 eV. Sorted afterwards, those with a face that is said to be made neutral by a partly filled plane, or with a warning of a field, did no better than predicting no change, and those with a gap of over 6 eV were about 1.2 eV off. The work and the dipole are unchecked. About a fifth of the library was added after this comparison: most of its magnets, ordered alloys and semimetals, every crystal of over 24 atoms, and those with Pr, Nd or a noble gas.", "properties": {"valence offset": {"bar": "missed, with a mean error in a change of 0.92 eV, against a bar of 0.35 and 1.76 for predicting no change", "least_change_taken_as_resolved": "0.95 eV"}, "conduction offset": {"bar": "missed, with a mean error in a change of 0.70 eV, against a bar of 0.35 and 1.42 for predicting no change", "least_change_taken_as_resolved": "0.95 eV"}}}, "known_limit": "Our DFT code often warns that a k-mesh, which is shifted off Γ, lacks the crystal's symmetry. For 107 bulk crystals with that warning, the HSE06 gaps were within 0.1 eV of VASP's. Its effect on the slabs is untested.", "warnings": ["Nothing tests how far the two crystals would react in time, or whether this interface could be grown. Other faces, endings or oxygen contents can give very different values."], "caution": "Some of these results are doubtful; see the notes after them.", "substrate": {"formula": "CdTe", "space_group": "F-43m", "lattice_lengths_A": [6.527, 6.527, 6.527], "face": "(111)B", "cells_in_the_ending": 4, "outer_planes_before_relaxing": "Cd, Te₄ at 2.8 Å", "on_the_relaxed_bare_face": "each element's outermost atom lies at a depth of 0.0 Å for Cd and 0.8 Å for Te", "hse06_gap_eV": 1.29, "r2scan_rvv10_gap_without_spin_orbit_coupling_eV": 1.17, "spin_orbit_coupling_included": true, "bare_ionisation_energy_eV": 5.24, "bare_electron_affinity_eV": 3.95}, "film": {"formula": "CaMg2N2", "space_group": "P-3m1", "lattice_lengths_A": [3.523, 3.523, 6.041], "face": "(0001)", "cells_in_the_ending": 1, "outer_planes_before_relaxing": "Mg, N at 0.6 Å, Ca at 2.2 Å", "on_the_relaxed_bare_face": "each element's outermost atom lies at a depth of 0.0 Å for Mg, 0.6 Å for N and 2.2 Å for Ca", "note": "The lattice lengths are the unstrained crystal's, and the bare levels the strained film's.", "hse06_gap_eV": 3.31, "r2scan_rvv10_gap_without_spin_orbit_coupling_eV": 2.78, "spin_orbit_coupling_included": false, "bare_ionisation_energy_eV": 3.67, "bare_electron_affinity_eV": 0.36}, "fit": "7 cells of CaMg₂N₂(0001) on 4 of CdTe(111)B, with [1-540] along [10-1], in 73.8 Å² and 153 atoms; the film is strained by −1.0% and −1.0% in the plane and +0.8% along its normal", "values": {"valence_offset_eV": 0.73, "conduction_offset_eV": 2.74, "work_of_separation_J_per_m2": 0.8, "shortest_distance_across_A": 2.16, "interface_dipole_eV": -0.85, "alignment": "staggered (type II), with the lower conduction edge in CdTe and the higher valence edge in CaMg₂N₂"}, "standard_errors": {"valence_offset_eV": 0.2, "conduction_offset_eV": 0.2, "interface_dipole_eV": 0.2}, "definitions": {"valence_offset_eV": "The film's valence edge less the substrate's.", "conduction_offset_eV": "The film's conduction edge less the substrate's.", "work_of_separation_J_per_m2": "The energy to part the interface into two relaxed slabs, with the film still strained.", "shortest_distance_across_A": "The shortest distance between an atom of the substrate and one of the film.", "interface_dipole_eV": "How far joining raises the film's levels against the substrate's, from where a common vacuum level puts them.", "standard_errors": "Rough allowances for tied endings, a field in a slab, charge in r²SCAN's bands or a semimetal's gap on the k-mesh. They aren't statistical, and leave out the method's own error."}, "search": ["the learned potential PET-MAD, with D3's dispersion, relaxed 32 placings of 2 pairs of endings, and has a work of separation of 0.96 J/m² for this one", "CdTe(111)B is made neutral by a partly filled outer plane, and ends, before relaxing and in 4 cells of its face, in Cd, Te₄ at 2.8 Å", "CaMg₂N₂ ends, before relaxing and in one cell of its face, in Mg, N at 0.6 Å, Ca at 2.2 Å"], "other_endings": ["in the same DFT with CdTe ending in Te₃, Cd₄ at 0.9 Å, which ranks 0.57 J/m² behind: valence offset +1.21 eV, conduction offset +3.22 eV, dipole −1.08 eV and work of separation 0.36 J/m², with a bare ionisation energy of 5.96 eV for CdTe and Mg–Te nearest across (its joined cell's furthest atom, of Cd, moved 0.52 Å; less sure, for a field in a slab and charge in r²SCAN's own bands)"], "bonding": "shortest distance across 2.16 Å (N–Cd, the film's atom first); contacts within 1.17 times their covalent radii and 0.7 Å of both atoms' shortest: N–Cd 1.4 per nm² at 2.16 Å, Mg–Te 4.1 per nm² at 3.24 Å", "structure": {"cell_A": [[9.23, 0.0, 0.0], [4.615, 7.994, 0.0], [0.0, 0.0, 51.84]], "symbols": "Cd Cd Cd Te Te Te Te Cd Cd Cd Cd Te Te Te Te Cd Cd Cd Cd Te Te Te Te Cd Cd Cd Cd Te Te Te Te Cd Cd Cd Cd Te Te Te Te Cd Cd Cd Cd Te Te Te Te Cd Mg N Ca N Mg Mg N Ca N Mg Mg N Ca N Mg Mg N Ca N Mg Mg N Ca N Mg Mg N Ca N Mg Mg N Ca N Mg Mg N Ca N Mg Mg N Ca N Mg Mg N Ca N Mg Mg N Ca N Mg Mg N Ca N Mg Mg N Ca N Mg Mg N Ca N Mg Mg N Ca N Mg Mg N Ca N Mg Mg N Ca N Mg Mg N Ca N Mg Mg N Ca N Mg Mg N Ca N Mg Mg N Ca N Mg", "substrate_atoms": 48, "positions_from_the_learned_potential_A": [[13.67, 7.9, 6.62], [11.54, 4.22, 6.62], [9.43, 7.89, 6.62], [2.32, 1.34, 6.67], [4.87, 5.19, 6.64], [6.93, 1.64, 6.64], [8.97, 5.19, 6.63], [2.31, 1.33, 9.51], [4.63, 5.32, 9.46], [6.92, 1.35, 9.47], [9.22, 5.32, 9.46], [4.62, 2.66, 10.43], [6.92, 6.66, 10.43], [9.23, 2.66, 10.43], [11.54, 6.66, 10.43], [4.62, 2.66, 13.26], [6.92, 6.66, 13.26], [9.23, 2.66, 13.26], [11.54, 6.66, 13.26], [6.92, 4.0, 14.2], [4.62, -0.0, 14.2], [2.31, 4.0, 14.2], [0.0, 0.0, 14.2], [6.92, 4.0, 17.03], [4.62, -0.0, 17.03], [2.31, 4.0, 17.03], [0.0, 0.0, 17.03], [9.23, 5.33, 17.97], [6.92, 1.33, 17.97], [4.62, 5.33, 17.97], [2.31, 1.33, 17.97], [9.23, 5.33, 20.8], [6.92, 1.33, 20.8], [4.62, 5.33, 20.8], [2.31, 1.33, 20.8], [11.53, 6.65, 21.76], [9.24, 2.66, 21.75], [6.92, 6.66, 21.72], [4.61, 2.68, 21.76], [11.44, 6.49, 24.54], [9.41, 2.62, 24.54], [6.94, 6.64, 24.48], [4.54, 2.8, 24.55], [4.56, 7.86, 25.59], [2.3, 3.97, 25.86], [4.56, 0.08, 25.61], [7.04, 3.98, 25.6], [6.94, 1.31, 26.72], [9.59, 3.59, 45.22], [10.25, 5.5, 44.62], [2.34, 3.97, 43.01], [9.59, 3.59, 41.38], [10.25, 5.49, 40.83], [9.59, 3.59, 39.13], [10.25, 5.49, 38.56], [2.34, 3.97, 36.94], [9.59, 3.59, 35.31], [10.25, 5.49, 34.75], [9.59, 3.59, 33.04], [10.25, 5.5, 32.52], [2.34, 3.97, 30.86], [9.58, 3.6, 29.32], [10.27, 5.47, 28.61], [8.93, 7.02, 45.22], [4.97, 0.93, 44.62], [10.91, 7.39, 43.01], [8.93, 7.02, 41.38], [4.97, 0.93, 40.83], [8.93, 7.02, 39.13], [4.97, 0.93, 38.56], [10.91, 7.4, 36.94], [8.93, 7.02, 35.31], [4.97, 0.93, 34.75], [8.93, 7.02, 33.04], [4.98, 0.93, 32.49], [10.9, 7.36, 30.82], [8.93, 6.98, 29.36], [4.79, 0.85, 28.59], [6.29, 4.73, 45.22], [6.95, 6.64, 44.62], [8.27, 5.11, 43.01], [6.29, 4.73, 41.38], [6.95, 6.64, 40.83], [6.29, 4.73, 39.13], [6.95, 6.64, 38.56], [8.27, 5.11, 36.94], [6.29, 4.73, 35.31], [6.95, 6.64, 34.75], [6.29, 4.72, 33.04], [6.95, 6.63, 32.54], [8.28, 5.12, 30.88], [6.26, 4.76, 29.36], [6.95, 6.64, 28.69], [1.02, 0.17, 45.22], [1.68, 2.07, 44.62], [3.0, 0.54, 43.01], [1.02, 0.17, 41.38], [1.68, 2.07, 40.83], [1.02, 0.16, 39.13], [1.68, 2.07, 38.56], [2.99, 0.54, 36.94], [1.02, 0.16, 35.31], [1.68, 2.07, 34.75], [1.01, 0.17, 33.04], [1.67, 2.07, 32.52], [2.99, 0.55, 30.89], [1.05, 0.19, 29.36], [1.69, 2.1, 28.62], [12.22, 5.88, 45.22], [12.89, 7.78, 44.62], [4.98, 6.25, 43.01], [12.23, 5.88, 41.38], [12.89, 7.78, 40.83], [12.23, 5.87, 39.13], [12.89, 7.78, 38.56], [4.97, 6.25, 36.94], [12.23, 5.87, 35.31], [12.88, 7.78, 34.75], [12.22, 5.88, 33.04], [12.88, 7.78, 32.49], [4.98, 6.24, 30.88], [12.24, 5.88, 29.32], [13.04, 7.66, 28.59], [6.95, 1.31, 45.22], [7.61, 3.21, 44.62], [8.93, 1.68, 43.01], [6.95, 1.31, 41.38], [7.61, 3.21, 40.83], [6.95, 1.31, 39.13], [7.61, 3.21, 38.56], [8.93, 1.69, 36.94], [6.95, 1.31, 35.31], [7.61, 3.21, 34.75], [6.95, 1.31, 33.03], [7.61, 3.2, 32.49], [8.97, 1.7, 30.82], [6.95, 1.31, 28.9], [7.64, 3.41, 28.59], [3.65, 2.45, 45.22], [4.31, 4.35, 44.62], [5.64, 2.83, 43.01], [3.65, 2.45, 41.38], [4.31, 4.35, 40.83], [3.65, 2.45, 39.13], [4.31, 4.35, 38.56], [5.63, 2.83, 36.94], [3.65, 2.45, 35.31], [4.31, 4.35, 34.75], [3.66, 2.45, 33.04], [4.32, 4.35, 32.52], [5.6, 2.86, 30.82], [3.65, 2.44, 29.32], [4.29, 4.35, 28.62]], "relaxed_positions_A": [[13.67, 7.9, 6.62], [11.54, 4.22, 6.62], [9.43, 7.89, 6.62], [2.32, 1.34, 6.67], [4.87, 5.19, 6.64], [6.93, 1.64, 6.64], [8.97, 5.19, 6.63], [2.31, 1.33, 9.51], [4.63, 5.32, 9.46], [6.92, 1.35, 9.47], [9.22, 5.32, 9.46], [4.62, 2.66, 10.43], [6.92, 6.66, 10.43], [9.23, 2.66, 10.43], [11.54, 6.66, 10.43], [4.62, 2.66, 13.26], [6.92, 6.66, 13.26], [9.23, 2.66, 13.26], [11.54, 6.66, 13.26], [6.92, 4.0, 14.2], [4.62, 0.0, 14.2], [2.31, 4.0, 14.2], [0.0, 0.0, 14.2], [6.92, 4.0, 17.03], [4.62, 0.0, 17.03], [2.31, 4.0, 17.03], [0.0, 0.0, 17.03], [9.23, 5.33, 17.97], [6.92, 1.33, 17.97], [4.62, 5.33, 17.97], [2.31, 1.33, 17.97], [9.23, 5.33, 20.8], [6.92, 1.33, 20.8], [4.62, 5.33, 20.8], [2.31, 1.33, 20.8], [11.53, 6.66, 21.7], [9.24, 2.66, 21.7], [6.92, 6.66, 21.74], [4.61, 2.67, 21.71], [11.48, 6.52, 24.5], [9.39, 2.65, 24.51], [6.95, 6.64, 24.54], [4.54, 2.79, 24.51], [4.57, 7.92, 25.51], [2.31, 3.99, 25.74], [4.61, 0.08, 25.51], [7.01, 3.95, 25.52], [6.94, 1.3, 26.77], [9.59, 3.59, 45.27], [10.25, 5.5, 44.67], [2.34, 3.97, 43.07], [9.59, 3.59, 41.43], [10.25, 5.49, 40.88], [9.59, 3.59, 39.18], [10.25, 5.49, 38.62], [2.33, 3.97, 36.99], [9.59, 3.59, 35.36], [10.25, 5.49, 34.8], [9.59, 3.59, 33.09], [10.25, 5.5, 32.53], [2.33, 3.97, 30.9], [9.59, 3.59, 29.35], [10.26, 5.48, 28.67], [8.93, 7.02, 45.27], [4.97, 0.93, 44.67], [10.91, 7.39, 43.07], [8.93, 7.02, 41.43], [4.97, 0.93, 40.88], [8.93, 7.02, 39.18], [4.97, 0.93, 38.62], [10.91, 7.4, 36.99], [8.93, 7.02, 35.36], [4.97, 0.93, 34.8], [8.93, 7.02, 33.09], [4.98, 0.93, 32.51], [10.89, 7.34, 30.88], [8.92, 6.98, 29.38], [4.78, 0.86, 28.64], [6.29, 4.73, 45.27], [6.95, 6.64, 44.67], [8.27, 5.11, 43.07], [6.29, 4.73, 41.43], [6.95, 6.64, 40.88], [6.29, 4.73, 39.18], [6.95, 6.64, 38.62], [8.27, 5.11, 36.99], [6.29, 4.73, 35.36], [6.95, 6.64, 34.8], [6.29, 4.73, 33.09], [6.95, 6.64, 32.56], [8.27, 5.12, 30.93], [6.26, 4.75, 29.39], [6.95, 6.64, 28.73], [1.02, 0.17, 45.27], [1.68, 2.07, 44.67], [3.0, 0.54, 43.07], [1.02, 0.17, 41.43], [1.68, 2.07, 40.88], [1.02, 0.16, 39.18], [1.68, 2.07, 38.62], [2.99, 0.55, 36.99], [1.02, 0.16, 35.36], [1.68, 2.07, 34.8], [1.01, 0.16, 33.09], [1.67, 2.07, 32.53], [2.98, 0.54, 30.93], [1.05, 0.18, 29.38], [1.68, 2.09, 28.67], [12.22, 5.88, 45.27], [12.88, 7.78, 44.67], [4.98, 6.25, 43.07], [12.23, 5.88, 41.43], [12.88, 7.78, 40.88], [12.22, 5.87, 39.18], [12.88, 7.78, 38.62], [4.97, 6.26, 36.99], [12.22, 5.87, 35.36], [12.88, 7.78, 34.8], [12.22, 5.87, 33.09], [12.88, 7.78, 32.51], [4.98, 6.25, 30.93], [12.23, 5.87, 29.35], [13.03, 7.65, 28.64], [6.95, 1.31, 45.27], [7.61, 3.21, 44.67], [8.93, 1.68, 43.07], [6.95, 1.31, 41.43], [7.61, 3.21, 40.88], [6.95, 1.31, 39.18], [7.61, 3.21, 38.62], [8.93, 1.69, 36.99], [6.95, 1.31, 35.36], [7.61, 3.21, 34.8], [6.95, 1.31, 33.07], [7.61, 3.2, 32.51], [8.98, 1.7, 30.88], [6.95, 1.31, 28.92], [7.64, 3.4, 28.65], [3.65, 2.45, 45.27], [4.31, 4.35, 44.67], [5.64, 2.83, 43.07], [3.65, 2.45, 41.43], [4.31, 4.35, 40.88], [3.65, 2.45, 39.18], [4.31, 4.35, 38.62], [5.63, 2.83, 36.99], [3.65, 2.45, 35.36], [4.31, 4.35, 34.8], [3.65, 2.45, 33.09], [4.32, 4.35, 32.53], [5.59, 2.87, 30.88], [3.65, 2.45, 29.35], [4.29, 4.35, 28.67]], "largest_force_eV_per_A": 0.019}, "notes_on_the_results": {"warnings": ["CdTe's bare levels, and so the dipole, are those of its partly filled plane, and may be far from a real surface's. So may the line-up, where the crystals hardly bond.", "In r²SCAN's narrower gaps the two crystals' bands overlap, so charge that passes between them may make the offsets too small.", "The joined cell has rearranged, moving an atom of Cd in CdTe by 3.1 Å, and another search could end elsewhere.", "Alone, the slab of CdTe has rearranged, moving an atom of Cd by 3.2 Å. Its bare levels are that slab's, and the work is measured against it."]}, "run_times": ["structure search with the learned potential PET-MAD and D3 (153 atoms): 319 s on 16 vCPUs (AMD EPYC).", "r²SCAN+rVV10 potentials and edges of a bulk crystal in our DFT code, 2 runs (2 to 5 atoms): 4 to 5 s each on 16 vCPUs (AMD EPYC).", "HSE06 band edges of a bulk crystal in our DFT code, 2 runs (2 to 5 atoms): 5 to 9 s each on 16 vCPUs (AMD EPYC).", "r²SCAN+rVV10 relaxation of a slab in our DFT code, 5 runs (48 to 153 atoms): 41 to 1,407 s each on 16 vCPUs (AMD EPYC, Intel Xeon).", "r²SCAN+rVV10 single point of a slab in our DFT code, 5 runs (48 to 153 atoms): 67 to 1,629 s each on 16 vCPUs (AMD EPYC, Intel Xeon)."]}